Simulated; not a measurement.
{"series": "Adsorption of H2O2 on bixbyite In₂O₃(111)", "what_changes": "how the surface is ended", "about": "These values are gathered from the members' own records, and the series may have further members that aren't given here. A pair of members is compared in the methods that have both. The methods disagree on it if two put it in opposite orders, each by more than any stated margin, and it's otherwise too close to tell if one is within that margin. Signs are counted likewise. A percentage is null where the mean size is within the margin. Agreement between methods doesn't show that they're right.", "quantities": [{"quantity": "adsorption energy, in eV", "methods_and_checks": ["Plane-wave PAW DFT, with one adsorbate in a periodic slab's cell. A learned potential proposed the poses, r²SCAN+rVV10 relaxed the best, and the other functionals took its lowest structure, which they relaxed again on metals and left as it was elsewhere, so another form may be lower in them. Each value is for the lowest structure found in which the adsorbate stays whole, counted from the clean slab and the free adsorbate, and is negative for binding. A member that reacted in every start, or in effect in its lowest structure, is missing. Reactions weren't searched for and no barrier was calculated, so a member with no remark on a lower product may be only metastable too. Members can also differ in their cell, as each one's coverage shows, and unlike surfaces in their slab's thickness and in how fully they're ended."], "members": [{"member": "bare bixbyite In₂O₃(111)", "note": "0.6 per nm²; O bonded to the surface's In at 2.36 Å, hydrogen-bonded; the search also met a lower product of a reaction, at -2.24 eV in r²SCAN+rVV10", "r²SCAN+rVV10": -1.26, "rev-vdW-DF2": -1.04, "RPBE-D3": -0.89, "HSE06-D3": -1.13, "ωB97M-V": -1.2}, {"member": "fluorinated bixbyite In₂O₃(111), with 3.4 bridging F per nm²", "note": "0.6 per nm²; O bonded to the surface's In at 2.26 Å, hydrogen-bonded; its class is unchecked against measurements", "r²SCAN+rVV10": -1.37, "rev-vdW-DF2": -1.16, "RPBE-D3": -0.97, "HSE06-D3": -1.27, "ωB97M-V": -1.27}, {"member": "hydroxylated bixbyite In₂O₃(111), with 3.4 bridging OH per nm²", "note": "0.6 per nm²; O bonded to the surface's In at 2.27 Å, hydrogen-bonded; its class is unchecked against measurements", "r²SCAN+rVV10": -1.52, "rev-vdW-DF2": -1.32, "RPBE-D3": -1.12, "HSE06-D3": -1.41, "ωB97M-V": -1.39}], "agreement": {"margin": 0.05, "all methods": {"on_each_member's_sign": {"agree": 3, "disagree": 0}, "on_each_pair's_order": {"agree": 3, "disagree": 0}}, "rev-vdW-DF2 against r²SCAN+rVV10": {"on_each_member's_sign": {"agree": 3, "disagree": 0}, "on_each_pair's_order": {"agree": 3, "disagree": 0}, "mean_difference": 0.21, "mean_absolute_difference_as_percent_of_the_mean_size": 15.2, "mean_absolute_difference_in_changes_between_members_as_percent_of_their_mean_size": 7.7}, "RPBE-D3 against r²SCAN+rVV10": {"on_each_member's_sign": {"agree": 3, "disagree": 0}, "on_each_pair's_order": {"agree": 3, "disagree": 0}, "mean_difference": 0.39, "mean_absolute_difference_as_percent_of_the_mean_size": 28.2, "mean_absolute_difference_in_changes_between_members_as_percent_of_their_mean_size": 11.5}, "HSE06-D3 against r²SCAN+rVV10": {"on_each_member's_sign": {"agree": 3, "disagree": 0}, "on_each_pair's_order": {"agree": 3, "disagree": 0}, "mean_difference": 0.113, "mean_absolute_difference_as_percent_of_the_mean_size": 8.2, "mean_absolute_difference_in_changes_between_members_as_percent_of_their_mean_size": 11.5}, "ωB97M-V against r²SCAN+rVV10": {"on_each_member's_sign": {"agree": 3, "disagree": 0}, "on_each_pair's_order": {"agree": 3, "disagree": 0}, "mean_difference": 0.0967, "mean_absolute_difference_as_percent_of_the_mean_size": 7.0, "mean_absolute_difference_in_changes_between_members_as_percent_of_their_mean_size": 26.9}}}]}